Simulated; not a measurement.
{"film": "amorphous In–Ga–Zn oxide (In:Ga:Zn = 1:1:4)", "defect": "one Cl in place of an O", "series": "Cl atoms in place of O in amorphous In–Ga–Zn oxide (In:Ga:Zn = 1:1:4), from site to site", "method": "Plane-wave PAW DFT in our DFT code, at the one k-point (¼, ¼, ¼) and at the film's own fixed lattice. r²SCAN found the structures, with the middle of a smooth cutoff at 330 eV in the searches and then at 540 eV. HSE06, DD-PBE0 and HISS are single points at those structures, at 510 eV. DD-PBE0 has 1/ε∞ = 0.272 of exact exchange, by the film's calculated ε∞, and HISS is a double range-separated hybrid. An even number of electrons was relaxed without spin, and then tested for a lower magnetic state in r²SCAN, but not in the hybrids. \"HSE06, relaxed\" is no single point, but has each structure converged again in HSE06. At each charge DFT relaxed starting structures about the site. Where a first round of those gave a form of the wanted sort, with an even number of electrons, a learned potential proposed more. The lowest form of that sort was taken, which needn't be the lowest in the cell. Where hops were searched, it then settled, step by step, into any lower minimum that it reaches with its charge kept, either over less than 0.2 eV or, if that minimum is no hop away, by a way no higher than its lowest hop. The film wasn't annealed about it. At +1 it's the ion Cl⁻ at the chosen O's site, or within 2.5 Å of it. At −1, r²SCAN searched for a form that traps two further electrons on metals, of which one lies within 4.2 Å of that site or of the ion. Where there is none, or the level (+1/−1) lies over the conduction edge, it's a shallow donor as far as this search shows, and any such trap is at most metastable. Its starts had the ion at or beside its site, so that form and level are for an ion that has had no time to diffuse away. Parting into a neutral vacancy and a distant ion is often lower, and is estimated apart, where both were calculated. That adds the vacancy's formation energy to that of the added ion that is its cell's lowest in r²SCAN, with no interaction or barrier. Charge 0 wasn't searched, since all three traps of one electron that we tested gave it to the band in a larger cell. A hop moves the defect by over 1.5 Å, or changes which anions are bonded to each other. It keeps its charge all the way, and in r²SCAN has a barrier back of at least 0.15 eV. Ways on which the charge leaves for a band weren't aimed at, and don't count. A move of under 2.5 Å counts only if the ion both loses a metal and gains one. Changing places with an O was hardly searched. A hop may only cross the void that it's in, and leaving that can take several times as much, so the lowest doesn't show how mobile it is. Its hops were aimed at places between the film's atoms. Most leave its own site vacant, though an O may move in. Those by way of a second vacancy, which may be far lower, weren't searched. A hop's barrier is r²SCAN's highest saddle over the start, with no zero-point energy or correction for images. Where it has several, those within 0.1 eV of that one were tested too, and some lower ones, as where its prefactor is large. Its rate adds the waiting time over any of them that lengthens the wait by a quarter or more in some method. An untested one may still be the slowest. A rate is along that one way, and counts no time in any minimum but the start. A hop's end may fall further. A single hop may be undone, so these aren't the activation energies of diffusion. Climbing-image nudged elastic bands (NEBs) ran towards the likeliest neighbouring minima. A saddle was sought at each hump, and any that converged was relaxed down both sides, until saddles, or NEBs with no hump, joined the two ends, or a few rounds had run. The lowest hops found are given, with each sort of end in turn. Rates are from harmonic transition-state theory with quantum modes and no thermal expansion, times Skodje and Truhlar's tunnelling factor for a parabolic barrier. A prefactor is one saddle's rate divided by exp(−barrier/kT), so it includes the zero-point energy, which the barrier leaves out. Every method's rate has r²SCAN's prefactor, in which any other mode within 15 cm⁻¹ of zero counts as 15. The modes are the whole cell's, at the lower cutoff. Structures and charges are r²SCAN's. A way that was still unjoined after a few rounds of NEBs was dropped, unless those put it under every joined hop, in which case more were run. In, Ga and Zn count as bonded to O, F or N within 2.65, 2.35 and 2.5 Å, and to Cl within 0.35 more. Two anions are bonded within 2.1 Å, or 2.3 with Cl. A metal's count of O leaves out an added O₂. Its bond to O is broken or made if it passes that length by 0.15 Å on both sides.", "film's_making": "The film is modelled by 6 cubic, periodic and stoichiometric cells of 156 atoms, with no surface and no hydrogen of their own. A learned potential cooled each from a melt, at 10 K/ps from 1,900 to 700 K, at no pressure. 2 more of this film's cells were dropped for beginning to crystallise. r²SCAN relaxed the cells to zero pressure, though a cube keeps a shear stress of about 1 GPa, and aged them: it put a vacancy (neutral, and +2) or a proton at each O, or a hydride beside each metal atom, relaxed, undid that and relaxed again, and kept any form that was over 0.04 eV lower with no O–O or metal–metal bond. A wider search can still find lower ones. A sputtered or ALD film isn't made so, and its structure may differ.", "known_errors": "At 14 sites of seven such defects in two compositions, r²SCAN's search was repeated with about twice the starts and paths. Two, of F and Cl in an O's place, found lower starts and hadn't ended. Of the others' 14 lowest barriers, eight stayed within 0.05 eV, and six fell, by 3 to 23%, so a lower hop is often missed. Converged again in cells four times as large, in r²SCAN at the lower cutoff, 13 barriers moved by 0.06 eV (root mean square; 4% of their mean), and one of them by about 20%. Another, which moves 26 atoms, didn't converge there. At the same structures, 94 r²SCAN barriers, none of them O₂'s, differed in VASP by 0.05 eV (root mean square; 4% of their mean), and the oxide ion's by 9%. Against the RPA at the same structures, 131 barriers of F, Cl, N₂ and the oxide ion differed by 8% in r²SCAN, 4% in HSE06, 5% in DD-PBE0 and 14% in HISS (root mean squares, over their mean of 1.3 eV). These defects' prefactors weren't tested, and nor was the harmonic approximation.", "lab_check": "We know of no measured barrier or rate that is surely this defect's, so these values are unchecked.", "cell": {"atoms": "In12 Ga12 Zn48 O84", "side_Å": 12.51, "film's_density_g/cm³": 5.7}, "site": "cell 6, site 118 (In2Zn2), an O that was chosen at random, apart from its cell's others", "charges": [{"charge": "+1", "start": {"it_is": "a chloride ion", "its_anions": [{"atom": "Cl", "its_metals_(and_how_many_O_each_has)": "Zn at 2.32 Å (3 O), Zn at 2.44 Å (3 O), In at 2.69 Å (5 O), In at 2.93 Å (5 O)", "Bader_charge_e": -0.64}]}, "search": "18 relaxations at neighbouring places, 13 NEBs and 14 saddles, some of which may be the same", "hops": [{"hop": "Cl moves to another place", "its_move_Å": 4.16, "its_metals": {"kept": "Zn", "lost": "In2Zn", "gained": "Zn"}, "from_its_site_at_the_start_and_the_end_Å": [0.3, 3.9], "an_O_ends_within_1_Å_of_where_it_was": false, "saddles_on_the_way": 2, "film's_change": {"furthest_move": "Cl by 4.16 Å", "move_over_0.5_Å": "1 Cl, 3 O and 1 Zn", "bonds_broken": "2 Zn–O", "bonds_made": "1 In–O, 1 Ga–O and 1 Zn–O"}, "saddle": {"its_unstable_mode_moves_most": "Cl", "its_anions": [{"atom": "Cl", "its_metals_(and_how_many_O_each_has)": "Zn at 2.25 Å (2 O), Zn at 2.76 Å (3 O)", "Bader_charge_e": -0.66}], "atoms_within_3.5_Å_of_the_moving_Cl_xyz": "Cl 0.00 0.00 0.00; Zn -1.16 1.90 -0.27; Zn 2.15 1.28 -1.16; O 0.09 -2.13 -1.86; O -0.20 2.59 1.24; Zn 0.96 -2.82 -0.28; O 2.76 1.14 0.66; O -2.50 -0.12 -1.75; In 1.31 1.47 2.43; Ga -1.68 -1.70 -2.22; Zn 3.11 -0.77 0.86; Zn -3.37 -0.37 0.10; O 1.94 -0.65 2.71", "imaginary_wavenumber_cm⁻¹": 32}, "end": {"it_is": "a chloride ion", "its_anions": [{"atom": "Cl", "its_metals_(and_how_many_O_each_has)": "Zn at 2.34 Å (3 O), Zn at 2.64 Å (3 O)", "Bader_charge_e": -0.68}]}, "end_over_the_start_eV": {"r²SCAN": 0.59, "HSE06": 0.66, "DD-PBE0": 0.68, "HISS": 0.81, "HSE06, relaxed": 0.65}, "barrier_eV": {"r²SCAN": 1.02, "HSE06": 1.06, "DD-PBE0": 1.07, "HISS": 1.12, "HSE06, relaxed": 1.07}, "barrier's_range_across_methods": {"eV": 0.11, "percent_of_their_mean": 10}, "zero-point_change_eV": -0.02, "rates": {"100 °C": {"prefactor_THz": 27.0, "log10_of_the_rate_per_second": {"r²SCAN": -0.3, "HSE06": -0.9, "DD-PBE0": -1.0, "HISS": -1.8, "HSE06, relaxed": -1.0}, "range_in_decades": 1.4}, "250 °C": {"prefactor_THz": 25.0, "log10_of_the_rate_per_second": {"r²SCAN": 3.6, "HSE06": 3.2, "DD-PBE0": 3.1, "HISS": 2.6, "HSE06, relaxed": 3.1}, "range_in_decades": 1.0}, "400 °C": {"prefactor_THz": 25.0, "log10_of_the_rate_per_second": {"r²SCAN": 5.8, "HSE06": 5.4, "DD-PBE0": 5.4, "HISS": 5.0, "HSE06, relaxed": 5.4}, "range_in_decades": 0.8}}}], "barriers_of_the_other_hops_that_were_found,_in_r²SCAN_at_the_lower_cutoff_eV": [1.74]}], "note_on_the_runs": "A run of rough relaxations has up to four, with the time of all and the steps of the longest.", "run_times": ["rough r²SCAN relaxations of a search, in our DFT code, 5 runs (156 atoms): 296 to 1,220 s each on 4 vCPUs (AMD EPYC, Intel Xeon).", "rough r²SCAN bands, with their saddles and descents, in our DFT code, 13 runs (156 atoms): 322 to 5,078 s each on 4 vCPUs (AMD EPYC, AMD EPYC 9755, Intel Xeon).", "r²SCAN saddle search and single point, in our DFT code (156 atoms): 253 s on 8 vCPUs (AMD EPYC 9755).", "single points in HSE06, DD-PBE0, HISS, with the search for lower states, in our DFT code, 2 runs (156 atoms): 37 to 42 s each on one H100.", "HSE06 saddle search and single point, in our DFT code (156 atoms): 51 s on one H100.", "r²SCAN relaxation and single point, in our DFT code (156 atoms): 474 s on 8 vCPUs (Intel Xeon).", "HSE06 relaxation and single point, in our DFT code (156 atoms): 23 s on one H100.", "the whole cell's rough r²SCAN force constants, by finite differences, in our DFT code, 2 runs (156 atoms): 154 to 169 s each on one H100."]}